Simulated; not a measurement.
{"formula": "Ce2CmO6", "space_group": "P-3m1", "property": "orbital make-up of the electronic states", "method": {"name": "r²SCAN, with Löwdin's projections of the states", "program": "our DFT code", "known_error": "In our tests on 61 crystals, our DFT code and VASP agreed within 0.05 eV on a centre and 1 point on a share nine times in ten, but another choice of orbitals often changes a share by 10 to 60% of itself, and typically moves a centre by 0.1 eV, or by 0.3 for an early metal's d and 0.7 for a metal's p."}, "notes": ["Our DFT code projects the states on free atoms' orbitals, made orthogonal by Löwdin's method, and our own script averages over energy, so counts and shares are approximate.", "A shell's centre is the mean energy of the middle 80% of its filled states, over all its element's atoms, and its marks are the means around their 10% and 90% points. Its count includes its share of the bonds, so a formally empty shell has one too.", "What a shell has below the lowest energy that is counted, as in the 2s bands of N, O and F, is left out, so its count can be short.", "Energies are from the Fermi level, and states are counted down to −12 eV. A shell may have gaps between its marks, so its centre is a mean and needn't be a level. Weight in a distant band can pull a mark far out, and the centre too.", "In reality the 5f states of Cm are much changed by spin–orbit coupling and by correlation, which are left out, so their figures are only a rough guide.", "Densities of states are of both spins, and are converged to about 5%, except beside narrow peaks and in dips. Those at the Fermi level are averaged over about 0.1 eV, so beside a steep edge they take in its tail.", "The rest of the states lies in shells that aren't named, such as most elements' outer s, or in no orbital, as between the atoms. Most metals' empty p shells aren't projected on, so their neighbours' counts and shares take in part of that weight.", "The d shells of Ce and Cm are wide enough to take in part of the neighbours' states, so their weight in the filled states and at the Fermi level can be too high.", "These states are calculated without spin–orbit coupling, which would split Ce 4f.", "The remaining notes are on the crystal's structure and ground state.", "Nearly all the compounds of Cm from which the hull is built are copies of like elements' compounds, so a missing competing phase is likelier than usual.", "r²SCAN leaves the 4f electron of trivalent Ce at the Fermi level, which can make an insulator a metal. A partly filled 4f shell has several states in r²SCAN, and a calculation can end in one that is up to 0.1 eV per atom above the lowest.", "Without a U, r²SCAN can turn an insulating oxide or halide with moments into a metal.", "r²SCAN can choose the wrong magnetic order in a metal."], "caution": "The crystal's structure or ground state is in some doubt; see the notes after the results.", "structure": {"cell": {"a": 3.835, "c": 9.417}, "sites": [["Ce", "2d", "1/3", "2/3", 0.3329], ["Cm", "1a", 0, 0, 0], ["O", "2c", 0, 0, 0.2493], ["O", "2d", "1/3", "2/3", 0.0812], ["O", "2d", "1/3", "2/3", 0.5834]], "relaxed_in": "r²SCAN", "starting_structure": "a guess, made by putting other elements into another crystal's structure, with its cell estimated from like compounds, by learned potentials and a fit to DFT's volumes"}, "values": {"filled_shells": {"Ce 5d": {"electrons_per_atom": 1.3, "centre_eV": -3.24, "lower_mark_eV": -4.2, "upper_mark_eV": -1.7}, "Ce 4f": {"electrons_per_atom": 0.9, "centre_eV": -1.69, "lower_mark_eV": -2.9, "upper_mark_eV": -0.8}, "Cm 6d": {"electrons_per_atom": 1.3, "centre_eV": -3.32, "lower_mark_eV": -4.3, "upper_mark_eV": -1.6}, "Cm 5f": {"electrons_per_atom": 6.8, "centre_eV": -1.89, "lower_mark_eV": -3.0, "upper_mark_eV": -0.7}, "O 2p": {"electrons_per_atom": 4.6, "centre_eV": -2.36, "lower_mark_eV": -3.9, "upper_mark_eV": -0.9}}, "states_at_the_fermi_level_per_eV_per_atom": 0.19, "mean_states_per_eV_per_atom_in_ranges_from_the_fermi_level": {"−1.5 to 0 eV": 0.79, "−0.3 to 0 eV": 0.25, "0 to 0.3 eV": 0.14, "0 to 1.5 eV": 0.074}, "shares_at_the_fermi_level_percent": {"O 2p": 48, "Cm 5f": 42, "Ce 4f": 4, "Cm 6d": 1, "Ce 5d": 1, "the rest": 3}, "states_at_the_fermi_level_per_eV_per_atom_of_its_element": {"Ce 5d": 0.01, "Ce 4f": 0.036, "Cm 6d": 0.024, "Cm 5f": 0.7, "O 2p": 0.14}}, "ground_state": {"method": "r²SCAN", "program": "our DFT code", "energy_above_hull_meV_per_atom": 6, "magnetic_order": "ferromagnetic", "kind_of_order_is_decided_in_this_method": false}, "notes_on_the_results": {"notes": ["Within 1.5 eV of the Fermi level the density of states, per eV and atom and averaged over about 0.1 eV, is highest (1.66) at the lower end of that range. Unaveraged, it is under 0.002, as in a gap or a very light band, from about +0.87 to +1.57 eV.", "The remaining notes are on the crystal's structure and ground state.", "The magnetic order is undecided, since the lowest states are too close to rank with confidence."]}, "run_times": {"this_property": ["Our DFT code, r²SCAN single point with density of states (9 atoms, 484 k-points, 2,800-point k-mesh for the density of states, spin-polarised): 47 s on 16 vCPUs (Intel Xeon)."]}}